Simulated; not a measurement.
{"material": "Fm-3m HfN(100) on I222 Ag₂BaSnSe₄(001)", "family": "metals on semiconductors and insulators", "design": {"substrate": "Ag2BaSnSe4", "film": "HfN", "fit": 1}, "method": "One abrupt interface between two stoichiometric slabs in vacuum, at 0 K, with the film strained to the substrate. Indices are on the axes of each space group's standard setting. Each crystal was relaxed beforehand in r²SCAN+rVV10 in VASP. The learned potential PET-MAD ranked its faces and endings, and with D3 chose the arrangement, and but for magnetic metals and some other magnets set the film's thinning and inner displacements and each slab's far face, which DFT holds as they are. r²SCAN+rVV10 in our DFT code (PAW, 480 eV, dipole correction) relaxed up to 6 Å on each side of the interface, and the same atoms of each slab alone, for up to three pairs of endings. The values are those of the pair with the highest work of separation less the cost of its two cuts, which is the potential's less what the bare slabs gain in DFT. Band edges are those of the unstrained bulk crystals in HSE06, plus any spin–orbit shift from r²SCAN in VASP, lined up by the atoms' potentials in each slab's middle, and followed to the interface along any field there.", "check_against_measurements": {"summary": "The barriers were compared with published measurements on 249 pairs, whatever face was measured and with a pair's two barriers related by its measured gap, and were 0.45 eV off for electrons and 0.53 for holes (root mean square), with the largest misses on wide gaps. Their differences between two substrates under one metal beat predicting none, though for electrons only narrowly without the gaps of over 5 eV, but those between two metals on one substrate didn't: they were 0.44 eV off against 0.38, though 70% of those measured at 0.2 eV or more had the right sign. The works were compared with those of 62 pairs, mostly from liquid drops on ceramics or glass and then raised by 28% (the median by which the solid metals' calculated surface energies exceed their liquids' measured surface tensions), and were 0.76 J/m² too high on average, most of all on nitrides, SiC and diamond, and their differences were worse than predicting none (1.04 against 0.54 J/m²). The dipole is unchecked. Where two metals' barriers were calculated to differ by 0.65 eV or more, the measured difference was typically a third of that, so a ranking of metals is the calculation's, and may not hold in real contacts. The 25 electron barriers that were calculated at 0.6 eV or less, with 1.5 eV or more for holes, were 0.5 eV too low on average. About a fifth of the library was added after this comparison: most of its magnets, ordered alloys and semimetals, every crystal of over 24 atoms, and those with Pr, Nd or a noble gas. Eleven electron barriers with those metals, seven of them Cr's, were then 0.77 eV off, or 0.43 without Cr on BN, which was 2.2 eV too low. Three more were stopped unfinished.", "properties": {"electron barrier": {"bar": "missed, with an error in a change of substrate of 0.63 eV, against a bar of 0.40 and 1.31 for predicting no change", "least_change_taken_as_resolved": "0.65 eV"}, "hole barrier": {"bar": "missed, with an error in a change of substrate of 0.80 eV, against a bar of 0.40 and 1.71 for predicting no change", "least_change_taken_as_resolved": "0.8 eV"}}, "failed": {"a barrier's change between two metals on one substrate": "an error of 0.44 eV, against a bar of 0.40 and 0.38 for predicting no change", "work of separation": "an error in a change of 1.04 J/m², against a bar of 0.45 and 0.54 for predicting no change"}}, "known_limit": "Against measurements of liquid metals on crystals with a gap, this method's works of separation did worse than predicting no change. They are those of ideal, clean faces, and can be many times the measured ones, above all on diamond, SiC and nitrides.", "warnings": ["Nothing tests how far the two crystals would react in time, or whether this interface could be grown. Other faces, endings or oxygen contents can give very different values."], "caution": "Some of these results are doubtful; see the notes after them.", "substrate": {"formula": "Ag2BaSnSe4", "space_group": "I222", "lattice_lengths_A": [7.139, 7.479, 8.349], "face": "(001)", "cells_in_the_ending": 1, "outer_planes_before_relaxing": "AgSe₂, BaSn at 1.5 Å, AgSe₂ at 3.0 Å", "on_the_relaxed_bare_face": "each element's outermost atom lies at a depth of 0.0 Å for Se, 0.2 Å for Ag, 1.3 Å for Sn and 1.6 Å for Ba", "hse06_gap_eV": 0.87, "r2scan_rvv10_gap_without_spin_orbit_coupling_eV": 0.39, "spin_orbit_coupling_included": true, "bare_ionisation_energy_eV": 4.87, "bare_electron_affinity_eV": 4.0}, "film": {"formula": "HfN", "space_group": "Fm-3m", "lattice_lengths_A": [4.514, 4.514, 4.514], "face": "(100)", "cells_in_the_ending": 1, "outer_planes_before_relaxing": "HfN, HfN at 2.3 Å", "on_the_relaxed_bare_face": "each element's outermost atom lies at a depth of 0.0 Å for N and 0.1 Å for Hf", "note": "The lattice lengths are the unstrained crystal's, and the bare levels the strained film's.", "bare_work_function_eV": 2.18}, "fit": "5 cells of HfN(100) on 1 of Ag₂BaSnSe₄(001), with [031] along [100], in 53.4 Å² and 108 atoms; the film is strained by +4.8% and +0.0% in the plane and −0.5% along its normal", "values": {"electron_barrier_eV": -0.01, "hole_barrier_eV": 0.89, "work_of_separation_J_per_m2": 1.29, "shortest_distance_across_A": 2.72, "interface_dipole_eV": -1.81}, "standard_errors": {"electron_barrier_eV": 0.2, "hole_barrier_eV": 0.2, "interface_dipole_eV": 0.2}, "definitions": {"electron_barrier_eV": "The substrate's conduction edge less the Fermi level.", "hole_barrier_eV": "The Fermi level less the substrate's valence edge.", "work_of_separation_J_per_m2": "The energy to part the interface into two relaxed slabs, with the film still strained.", "shortest_distance_across_A": "The shortest distance between an atom of the substrate and one of the film.", "interface_dipole_eV": "How far joining raises the film's levels against the substrate's, from where a common vacuum level puts them.", "standard_errors": "Rough allowances for tied endings, a field in a slab, charge in r²SCAN's bands or a semimetal's gap on the k-mesh. They aren't statistical, and leave out the method's own error."}, "search": ["the learned potential PET-MAD, with D3's dispersion, relaxed 32 placings, and has a work of separation of 1.17 J/m² for this one", "Ag₂BaSnSe₄ ends, before relaxing and in one cell of its face, in AgSe₂, BaSn at 1.5 Å, AgSe₂ at 3.0 Å", "HfN ends, before relaxing and in one cell of its face, in HfN, HfN at 2.3 Å"], "other_endings": [], "bonding": "shortest distance across 2.72 Å (Hf–Se, the film's atom first); contacts within 1.17 times their covalent radii and 0.7 Å of both atoms' shortest: Hf–Se 5.6 per nm² at 2.72–2.94 Å, Hf–Ag 1.9 per nm² at 3.17 Å, Hf–Sn 1.9 per nm² at 3.35 Å", "structure": {"cell_A": [[7.139, 0.0, 0.0], [0.0, 7.479, 0.0], [0.0, 0.0, 51.2]], "symbols": "Ag Se Se Ba Sn Se Se Ag Ag Se Se Ba Sn Se Se Ag Ag Se Se Ba Sn Se Se Ag Ag Se Se Ba Sn Se Se Ag Ag Se Se Ba Sn Se Se Ag Ag Se Se Ba Sn Se Se Ag Hf N Hf N Hf N Hf N Hf N Hf N Hf N Hf N Hf N Hf N Hf N Hf N Hf N Hf N Hf N Hf N Hf N Hf N Hf N Hf N Hf N Hf N Hf N Hf N Hf N Hf N Hf N Hf N Hf N Hf N", "substrate_atoms": 48, "positions_from_the_learned_potential_A": [[7.13, 0.02, 6.79], [5.14, 1.5, 6.64], [1.98, 6.0, 6.64], [7.14, 3.74, 8.25], [3.56, 0.01, 7.96], [4.99, 6.0, 9.5], [2.14, 1.49, 9.52], [0.0, 0.0, 9.71], [3.57, 3.75, 10.75], [1.46, 5.24, 10.84], [5.68, 2.24, 10.84], [3.57, 0.0, 12.28], [0.0, 3.74, 12.28], [1.46, 2.26, 13.73], [5.67, 5.22, 13.73], [3.57, 3.74, 13.77], [0.0, 0.0, 14.96], [5.03, 1.48, 15.0], [2.1, 6.0, 15.0], [0.0, 3.74, 16.45], [3.57, 0.0, 16.45], [5.03, 6.0, 17.9], [2.1, 1.48, 17.9], [0.0, 0.0, 17.94], [3.57, 3.74, 19.14], [1.46, 5.22, 19.17], [5.67, 2.26, 19.17], [3.57, 0.0, 20.63], [0.0, 3.74, 20.63], [1.46, 2.26, 22.08], [5.67, 5.22, 22.08], [3.57, 3.74, 22.12], [0.0, 0.0, 23.31], [5.03, 1.48, 23.35], [2.1, 6.0, 23.35], [0.0, 3.74, 24.8], [3.57, 0.0, 24.8], [5.1, 5.92, 26.16], [2.05, 1.53, 26.2], [6.98, 0.19, 26.51], [3.5, 3.64, 27.53], [1.51, 5.06, 28.45], [5.8, 2.47, 27.92], [3.66, 7.47, 28.53], [6.99, 3.68, 30.02], [2.83, 1.59, 30.97], [5.35, 5.85, 30.57], [3.33, 4.14, 30.36], [2.1, 2.78, 44.39], [2.81, 5.02, 44.56], [2.81, 5.02, 42.24], [2.1, 2.78, 42.27], [2.09, 2.78, 40.01], [2.81, 5.02, 40.01], [2.81, 5.03, 37.77], [2.1, 2.78, 37.81], [2.08, 2.75, 35.58], [2.8, 5.02, 35.48], [2.81, 5.02, 33.37], [2.05, 2.9, 33.46], [3.53, 7.26, 44.39], [4.24, 2.03, 44.56], [4.24, 2.03, 42.24], [3.52, 7.26, 42.27], [3.52, 7.26, 40.01], [4.24, 2.03, 40.01], [4.24, 2.02, 37.77], [3.52, 7.26, 37.8], [3.54, 7.28, 35.55], [4.23, 2.02, 35.45], [4.22, 2.04, 33.24], [3.54, 7.17, 33.38], [6.38, 1.28, 44.39], [7.1, 3.52, 44.56], [7.09, 3.52, 42.24], [6.38, 1.28, 42.27], [6.38, 1.28, 40.01], [7.09, 3.52, 40.01], [7.08, 3.52, 37.77], [6.38, 1.28, 37.78], [6.37, 1.26, 35.51], [7.08, 3.52, 35.47], [7.09, 3.51, 33.31], [6.38, 1.27, 33.23], [0.67, 5.77, 44.39], [1.39, 0.53, 44.56], [1.38, 0.53, 42.24], [0.67, 5.77, 42.27], [0.67, 5.77, 40.01], [1.38, 0.53, 40.01], [1.37, 0.52, 37.76], [0.67, 5.76, 37.79], [0.66, 5.8, 35.53], [1.39, 0.54, 35.43], [1.42, 0.57, 33.24], [0.69, 5.78, 33.27], [4.95, 4.27, 44.39], [5.67, 6.52, 44.56], [5.67, 6.52, 42.24], [4.95, 4.27, 42.27], [4.95, 4.27, 40.01], [5.66, 6.52, 40.01], [5.67, 6.52, 37.76], [4.95, 4.27, 37.8], [4.95, 4.25, 35.56], [5.66, 6.5, 35.45], [5.68, 6.49, 33.21], [4.94, 4.21, 33.37]], "relaxed_positions_A": [[7.13, 0.02, 6.79], [5.14, 1.5, 6.64], [1.98, 6.0, 6.64], [7.14, 3.74, 8.25], [3.56, 0.01, 7.96], [4.99, 6.0, 9.5], [2.14, 1.49, 9.52], [0.0, 0.0, 9.71], [3.57, 3.75, 10.75], [1.46, 5.24, 10.84], [5.68, 2.24, 10.84], [3.57, 0.0, 12.28], [0.0, 3.74, 12.28], [1.46, 2.26, 13.73], [5.67, 5.22, 13.73], [3.57, 3.74, 13.77], [0.0, 0.0, 14.96], [5.03, 1.48, 15.0], [2.1, 6.0, 15.0], [0.0, 3.74, 16.45], [3.57, 0.0, 16.45], [5.03, 6.0, 17.9], [2.1, 1.48, 17.9], [0.0, 0.0, 17.94], [3.57, 3.74, 19.14], [1.46, 5.22, 19.17], [5.67, 2.26, 19.17], [3.57, 0.0, 20.63], [0.0, 3.74, 20.63], [1.46, 2.26, 22.08], [5.67, 5.22, 22.08], [3.57, 3.74, 22.12], [0.0, 0.0, 23.31], [5.03, 1.48, 23.35], [2.1, 6.0, 23.35], [0.0, 3.74, 24.8], [3.57, 0.0, 24.8], [5.09, 5.93, 26.14], [2.04, 1.5, 26.18], [6.95, 0.22, 26.49], [3.48, 3.59, 27.55], [1.5, 5.05, 28.38], [5.8, 2.49, 27.83], [3.66, 7.46, 28.56], [6.99, 3.68, 29.98], [2.84, 1.66, 30.92], [5.39, 5.83, 30.55], [3.35, 4.16, 30.34], [2.09, 2.77, 44.38], [2.81, 5.02, 44.56], [2.8, 5.02, 42.23], [2.09, 2.77, 42.26], [2.09, 2.77, 40.0], [2.8, 5.02, 40.0], [2.81, 5.02, 37.75], [2.08, 2.78, 37.82], [2.08, 2.75, 35.58], [2.79, 5.02, 35.45], [2.8, 5.01, 33.34], [2.04, 2.88, 33.45], [3.52, 7.26, 44.38], [4.23, 2.03, 44.56], [4.23, 2.03, 42.23], [3.52, 7.26, 42.26], [3.51, 7.26, 40.0], [4.23, 2.03, 40.0], [4.22, 2.0, 37.74], [3.52, 7.25, 37.81], [3.54, 7.27, 35.55], [4.24, 2.03, 35.43], [4.22, 2.03, 33.24], [3.53, 7.19, 33.36], [6.37, 1.28, 44.38], [7.09, 3.52, 44.56], [7.09, 3.52, 42.23], [6.37, 1.28, 42.26], [6.37, 1.28, 40.0], [7.08, 3.52, 40.0], [7.07, 3.52, 37.74], [6.37, 1.28, 37.81], [6.36, 1.26, 35.54], [7.08, 3.53, 35.46], [7.08, 3.5, 33.32], [6.37, 1.28, 33.25], [0.66, 5.76, 44.38], [1.38, 0.53, 44.56], [1.38, 0.53, 42.23], [0.66, 5.77, 42.26], [0.66, 5.76, 40.0], [1.37, 0.53, 40.0], [1.38, 0.54, 37.73], [0.66, 5.76, 37.8], [0.66, 5.8, 35.54], [1.38, 0.53, 35.41], [1.42, 0.58, 33.26], [0.68, 5.77, 33.28], [4.95, 4.27, 44.38], [5.66, 6.51, 44.56], [5.66, 6.51, 42.23], [4.95, 4.27, 42.26], [4.94, 4.27, 40.0], [5.66, 6.51, 40.0], [5.66, 6.52, 37.73], [4.94, 4.27, 37.81], [4.94, 4.25, 35.56], [5.66, 6.5, 35.43], [5.67, 6.51, 33.23], [4.93, 4.22, 33.36]], "largest_force_eV_per_A": 0.022}, "notes_on_the_results": {"warnings": ["The Fermi level has reached r²SCAN's own conduction band, whose carriers hold it back, so the barriers are less sure. The edges are read just behind the relaxed atoms.", "A negative barrier's size isn't reliable, since the edges were corrected after the charge had settled, and the k-mesh misses the band's extremum. It means that there is little or no barrier, and that the other is about the gap.", "The joined cell has rearranged, moving an atom of Se in Ag₂BaSnSe₄ by 1.6 Å, and another search could end elsewhere.", "The crystals have begun to react or mix, and the values include that. These atoms have lost at least half of their shortest bonds to their own crystal, and are bonded to the other: 1 Se of Ag₂BaSnSe₄ (from Sn to Hf)."]}, "run_times": ["structure search with the learned potential PET-MAD and D3 (108 atoms): 164 s on 16 vCPUs (Intel Xeon).", "r²SCAN+rVV10 potentials and edges of a bulk crystal in our DFT code (8 atoms): 8 s on 16 vCPUs (AMD EPYC).", "HSE06 band edges of a bulk crystal in our DFT code (8 atoms): 16 s on 16 vCPUs (AMD EPYC).", "r²SCAN+rVV10 relaxation of a slab in our DFT code, 3 runs (48 to 108 atoms): 45 to 417 s each on 16 vCPUs (Intel Xeon).", "r²SCAN+rVV10 single point of a slab in our DFT code, 3 runs (48 to 108 atoms): 56 to 644 s each on 16 vCPUs (AMD EPYC, Intel Xeon)."]}